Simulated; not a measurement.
{"series": "Reactions of Ru(chd)(CO)2 at models of a dielectric's sites", "what_changes": "the site", "about": "These values are gathered from the members' own records, and the series may have further members that aren't given here. A pair of members is compared in the methods that have both. The methods disagree on it if two put it in opposite orders, each by more than any stated margin, and it's otherwise too close to tell if one is within that margin. Signs are counted likewise. A percentage is null where the mean size is within the margin. Agreement between methods doesn't show that they're right.", "quantities": [{"quantity": "the reaction's enthalpy at 298 K, in kJ/mol", "methods_and_checks": ["Single points in def2-TZVPD in PySCF, on ωB97X-D3(BJ) structures (or in a few cases ωB97X-V's) that the learned potential OrbMol-v2 proposed, with harmonic thermal terms. Each is one reaction of free molecules in the gas, which was listed by rule, and the pair may react faster in another way. Against measurements on small molecules, ωB97M-V missed three of our five marks. Its reaction enthalpies are off by 7 kJ/mol on average (8%) in 27 cases with no transition metal, which passed, and by 20 (24%) in 14 with one, which missed. Its 16 rates of abstraction are off threefold on average, which passed. Its 12 other rates are off twentyfold, and their changes between like cases by 106%, which missed. The worst are its only two of transition metals: Ti(NMe2)4 with NH3 is ten million times too slow, for no known reason, and Fe(CO)4 with H2, which changes spin, 20,000 times too fast. Its 20 activation energies are off by 7 kJ/mol (42%), which missed. In that order CCSD(T), which lacks that Ti case, is off by 6%, 16%, elevenfold, eightfold and 21%. Four more cases have no calculated rate. Nearly all the rates are of silanes and germanes, and none is of Mo, W, Ru, Rh or Ir, nor of an exchange between centres, a silylation, an addition to an oxo or a transfer of O. The second reactant is a small molecule that stands for one site of a surface, and its other groups only cap the bonds that would go on into the solid. It's free in the gas, so it lacks the solid's stiffness, crowding and neighbouring sites, and a cap that bends round and binds can set a value or a trend. Each molecule is taken as a monomer, though some dimerise, as many of Al's do. No site's model was checked against a measurement on a surface. So a small difference between two sites may be chance."], "members": [{"member": "a geminal silanol (silica, as Si(OH)2(OSiH3)2), at its H–OSi(OH)(OSiH3)2: Ru(chd)(CO)2 + Si(OH)2(OSiH3)2 → RuH(OSi(OH)(OSiH3)2)(chd)(CO)2 (chd is 1,3-cyclohexadiene, C6H8)", "note": "Ru(chd)(CO)2 is a fragment of the precursor Ru(chd)(CO)3, and the cost of making it is left out. In the product the new group has bent back and binds the metal again (Ru–H 1.83 Å, order 0.29), which lowers its enthalpy and entropy. A surface may not allow that, unless it's by a neighbouring group of the site itself.", "ωB97M-V": -55.0, "PW6B95-D3(BJ)": -41.4, "PBE0-D3(BJ)": -43.2, "r²SCAN-D4": -56.4}, {"member": "a hydride (silica, as SiH(OSiH3)3), at its H–Si(OSiH3)3: Ru(chd)(CO)2 + SiH(OSiH3)3 → RuH(Si(OSiH3)3)(chd)(CO)2 (chd is 1,3-cyclohexadiene, C6H8)", "note": "Ru(chd)(CO)2 is a fragment of the precursor Ru(chd)(CO)3, and the cost of making it is left out. Its own record has doubts.", "ωB97M-V": -130.2, "PW6B95-D3(BJ)": -112.7, "PBE0-D3(BJ)": -125.9, "r²SCAN-D4": -118.4}, {"member": "a lone silanol, in its smallest model (silica, as SiH3OH), at its H–OSiH3: Ru(chd)(CO)2 + SiH3OH → RuH(OSiH3)(chd)(CO)2 (chd is 1,3-cyclohexadiene, C6H8)", "note": "Ru(chd)(CO)2 is a fragment of the precursor Ru(chd)(CO)3, and the cost of making it is left out. Its own record has doubts.", "ωB97M-V": -20.5, "PW6B95-D3(BJ)": -8.1, "PBE0-D3(BJ)": -3.4, "r²SCAN-D4": -19.2}, {"member": "a methyl (a low-k SiOCH, as Si(CH3)(OSiH3)3), at its Si–CH3: Ru(chd)(CO)2 + Si(CH3)(OSiH3)3 → Ru(Si(OSiH3)3)(CH3)(chd)(CO)2 (chd is 1,3-cyclohexadiene, C6H8)", "note": "Ru(chd)(CO)2 is a fragment of the precursor Ru(chd)(CO)3, and the cost of making it is left out.", "ωB97M-V": -15.1, "PW6B95-D3(BJ)": 0.2, "PBE0-D3(BJ)": -6.4, "r²SCAN-D4": -1.5}, {"member": "a pair of neighbouring silanols (silica, as HOSiH2OSiH2OH), at its H–OSiH2OSiH2OH: Ru(chd)(CO)2 + HOSiH2OSiH2OH → RuH(OSiH2OSiH2OH)(chd)(CO)2 (chd is 1,3-cyclohexadiene, C6H8)", "note": "Ru(chd)(CO)2 is a fragment of the precursor Ru(chd)(CO)3, and the cost of making it is left out. In the product the new group has bent back and binds the metal again (Ru–O 2.18 Å, order 0.26), which lowers its enthalpy and entropy. A surface may not allow that, unless it's by a neighbouring group of the site itself.", "ωB97M-V": -72.8, "PW6B95-D3(BJ)": -58.9, "PBE0-D3(BJ)": -55.5, "r²SCAN-D4": -75.9}, {"member": "a phenolic hydroxyl (an oxidised carbon mask, or a resist, as C6H5OH), at its H–OC6H5: Ru(chd)(CO)2 + C6H5OH → RuH(OC6H5)(chd)(CO)2 (chd is 1,3-cyclohexadiene, C6H8)", "note": "Ru(chd)(CO)2 is a fragment of the precursor Ru(chd)(CO)3, and the cost of making it is left out.", "ωB97M-V": -23.3, "PW6B95-D3(BJ)": -13.2, "PBE0-D3(BJ)": -12.3, "r²SCAN-D4": -36.6}, {"member": "a silanol beside a methyl (a low-k SiOCH, as Si(OH)(CH3)(OSiH3)2), at its H–OSi(CH3)(OSiH3)2: Ru(chd)(CO)2 + Si(OH)(CH3)(OSiH3)2 → RuH(OSi(CH3)(OSiH3)2)(chd)(CO)2 (chd is 1,3-cyclohexadiene, C6H8)", "note": "Ru(chd)(CO)2 is a fragment of the precursor Ru(chd)(CO)3, and the cost of making it is left out. In the product the new group has bent back and binds the metal again (Ru–H 1.71 Å, order 0.39), which lowers its enthalpy and entropy. A surface may not allow that, unless it's by a neighbouring group of the site itself. Its own record has other doubts.", "ωB97M-V": -62.6, "PW6B95-D3(BJ)": -49.4, "PBE0-D3(BJ)": -48.9, "r²SCAN-D4": -56.6}, {"member": "a silanol on nitride (silicon nitride, as Si(OH)(NH2)3), at its H–OSi(NH2)3: Ru(chd)(CO)2 + Si(OH)(NH2)3 → RuH(OSi(NH2)3)(chd)(CO)2 (chd is 1,3-cyclohexadiene, C6H8)", "note": "Ru(chd)(CO)2 is a fragment of the precursor Ru(chd)(CO)3, and the cost of making it is left out. In the product the new group has bent back and binds the metal again (Ru–N 2.17 Å, order 0.43), which lowers its enthalpy and entropy. A surface may not allow that, unless it's by a neighbouring group of the site itself. Its own record has other doubts.", "ωB97M-V": -67.4, "PW6B95-D3(BJ)": -54.3, "PBE0-D3(BJ)": -52.4, "r²SCAN-D4": -69.4}, {"member": "an imide bridge (silicon nitride, as SiH3NHSiH3), at its H–N(SiH3)2: Ru(chd)(CO)2 + SiH3NHSiH3 → RuH(N(SiH3)2)(chd)(CO)2 (chd is 1,3-cyclohexadiene, C6H8)", "note": "Ru(chd)(CO)2 is a fragment of the precursor Ru(chd)(CO)3, and the cost of making it is left out. In the product the new group has bent back and binds the metal again (Ru–H 1.76 Å, order 0.38), which lowers its enthalpy and entropy. A surface may not allow that, unless it's by a neighbouring group of the site itself. Its own record has other doubts.", "ωB97M-V": -33.1, "PW6B95-D3(BJ)": -19.8, "PBE0-D3(BJ)": -21.5, "r²SCAN-D4": -28.4}, {"member": "an oxygen vacancy, which is an Si–Si bond (silica, as Si(OH)3(Si(OH)3)), at its Si–Si(OH)3: Ru(chd)(CO)2 + Si(OH)3(Si(OH)3) → Ru(Si(OH)3)2(chd)(CO)2 (chd is 1,3-cyclohexadiene, C6H8)", "note": "Ru(chd)(CO)2 is a fragment of the precursor Ru(chd)(CO)3, and the cost of making it is left out. Its own record has doubts.", "ωB97M-V": -197.9, "PW6B95-D3(BJ)": -172.3, "PBE0-D3(BJ)": -179.4, "r²SCAN-D4": -172.4}], "agreement": {"margin": 4.0, "all methods": {"on_each_member's_sign": {"agree": 8, "disagree": 0, "too_close_to_tell": 2}, "on_each_pair's_order": {"agree": 39, "disagree": 1, "too_close_to_tell": 5}}, "PW6B95-D3(BJ) against ωB97M-V": {"on_each_member's_sign": {"agree": 9, "disagree": 0, "too_close_to_tell": 1}, "on_each_pair's_order": {"agree": 44, "disagree": 0, "too_close_to_tell": 1}, "mean_difference": 14.8, "mean_absolute_difference_as_percent_of_the_mean_size": 21.8, "mean_absolute_difference_in_changes_between_members_as_percent_of_their_mean_size": 6.8}, "PBE0-D3(BJ) against ωB97M-V": {"on_each_member's_sign": {"agree": 9, "disagree": 0, "too_close_to_tell": 1}, "on_each_pair's_order": {"agree": 41, "disagree": 0, "too_close_to_tell": 4}, "mean_difference": 12.9, "mean_absolute_difference_as_percent_of_the_mean_size": 19.0, "mean_absolute_difference_in_changes_between_members_as_percent_of_their_mean_size": 8.3}, "r²SCAN-D4 against ωB97M-V": {"on_each_member's_sign": {"agree": 9, "disagree": 0, "too_close_to_tell": 1}, "on_each_pair's_order": {"agree": 42, "disagree": 1, "too_close_to_tell": 2}, "mean_difference": 4.31, "mean_absolute_difference_as_percent_of_the_mean_size": 12.2, "mean_absolute_difference_in_changes_between_members_as_percent_of_their_mean_size": 20.2}}}, {"quantity": "the enthalpy of the fastest path's highest saddle over the free reactants at 298 K, in kJ/mol", "methods_and_checks": ["Single points in def2-TZVPD in PySCF, on ωB97X-D3(BJ) structures (or in a few cases ωB97X-V's) that the learned potential OrbMol-v2 proposed, with harmonic thermal terms. Each is one reaction of free molecules in the gas, which was listed by rule, and the pair may react faster in another way. Against measurements on small molecules, ωB97M-V missed three of our five marks. Its reaction enthalpies are off by 7 kJ/mol on average (8%) in 27 cases with no transition metal, which passed, and by 20 (24%) in 14 with one, which missed. Its 16 rates of abstraction are off threefold on average, which passed. Its 12 other rates are off twentyfold, and their changes between like cases by 106%, which missed. The worst are its only two of transition metals: Ti(NMe2)4 with NH3 is ten million times too slow, for no known reason, and Fe(CO)4 with H2, which changes spin, 20,000 times too fast. Its 20 activation energies are off by 7 kJ/mol (42%), which missed. In that order CCSD(T), which lacks that Ti case, is off by 6%, 16%, elevenfold, eightfold and 21%. Four more cases have no calculated rate. Nearly all the rates are of silanes and germanes, and none is of Mo, W, Ru, Rh or Ir, nor of an exchange between centres, a silylation, an addition to an oxo or a transfer of O. The second reactant is a small molecule that stands for one site of a surface, and its other groups only cap the bonds that would go on into the solid. It's free in the gas, so it lacks the solid's stiffness, crowding and neighbouring sites, and a cap that bends round and binds can set a value or a trend. Each molecule is taken as a monomer, though some dimerise, as many of Al's do. No site's model was checked against a measurement on a surface. So a small difference between two sites may be chance."]}]}